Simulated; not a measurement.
{"formula": "Ca5Sn2Bi6", "space_group": "Pbam", "property": "Bader charges", "method": {"name": "r²SCAN+rVV10, with Bader's analysis of the density", "program": "our DFT code", "known_error": "In our tests on over 100 crystals, our DFT code's and VASP's mean charges of an element differed by 0.01 e in the median, and by about 0.3 e at most, in perchlorates, where our DFT code's match a calculation with all the electrons."}, "notes": ["Sites are numbered by element in the order of the structure's list, and are given only where an element's atoms differ by 0.05 e or more.", "A Bader charge is not an oxidation state: in a salt it's usually smaller, and in an alloy it also counts how the atoms share the space.", "Our own script averages the atoms' charges, and gives any maximum of the density on a bond between two like atoms of a non-metal or metalloid to those atoms.", "Electrons between the atoms, as in an electride, count as an atom's unless the density has a maximum there.", "The values leave out spin–orbit coupling.", "The remaining notes are on the crystal's structure and ground state.", "The ground state's band edges weren't searched for again with spin–orbit coupling, so its gap with that may be too wide. The ground state's two gaps alone don't show whether spin–orbit coupling has inverted the bands."], "caution": "The crystal's structure or ground state is in some doubt; see the notes after the results.", "structure": {"cell": {"a": 12.974, "b": 14.179, "c": 4.55}, "sites": [["Ca", "2a", 0, 0, 0], ["Ca", "4g", 0.1412, 0.2443, 0], ["Ca", "4g", 0.1466, 0.551, 0], ["Sn", "4h", 0.2061, 0.8808, 0.5], ["Bi", "4g", 0.1072, 0.7825, 0], ["Bi", "4h", 0.0649, 0.3939, 0.5], ["Bi", "4h", 0.1637, 0.0831, 0.5]], "relaxed_in": "r²SCAN+rVV10", "starting_structure": "a guess, made by putting other elements into another crystal's structure, and relaxing or resizing it with learned potentials"}, "values": {"mean_charges_e": {"Ca": 1.4, "Sn": -0.05, "Bi": -1.15}, "charges_of_unlike_sites_e": {"Bi1": -0.81, "Bi2": -1.19, "Bi3": -1.45}, "mean_basin_volumes_Å3": {"Ca": 15.8, "Sn": 31.2, "Bi": 46.2}}, "ground_state": {"method": "r²SCAN+rVV10", "program": "our DFT code", "energy_above_hull_meV_per_atom": 9, "magnetic_order": "none"}, "notes_on_the_results": {"notes": ["The remaining notes are on the crystal's structure and ground state.", "The ground state's bands, in r²SCAN+rVV10, touch or overlap only slightly, and that functional can close a real gap."]}, "run_times": {"this_property": ["Our DFT code, r²SCAN+rVV10 single point with Bader charges (26 atoms, 108 k-points): 63 s on 16 vCPUs (Intel Xeon)."]}}